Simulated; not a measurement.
{"formula": "AgMg(SO4)2", "space_group": "P2_1/c", "property": "Bader charges", "method": {"name": "r²SCAN, with Bader's analysis of the density", "program": "our DFT code", "known_error": "In our tests on over 100 crystals, our DFT code's and VASP's mean charges of an element differed by 0.01 e in the median, and by about 0.3 e at most, in perchlorates, where our DFT code's match a calculation with all the electrons."}, "notes": ["Sites are numbered by element in the order of the structure's list, and are given only where an element's atoms differ by 0.05 e or more.", "A Bader charge is not an oxidation state: in a salt it's usually smaller, and in an alloy it also counts how the atoms share the space.", "Our own script averages the atoms' charges, and gives any maximum of the density on a bond between two like atoms of a non-metal or metalloid to those atoms.", "The remaining notes are on the crystal's structure and ground state.", "r²SCAN can choose the wrong magnetic order, or give one to a crystal that really has none."], "caution": "The crystal's structure or ground state is in some doubt; see the notes after the results.", "values": {"mean_charges_e": {"Ag": 1.16, "Mg": 1.8, "S": 4.11, "O": -1.4}, "charges_of_unlike_sites_e": {"O1": -1.46, "O2": -1.36, "O3": -1.32, "O4": -1.45}, "mean_basin_volumes_Å3": {"Ag": 16.2, "Mg": 4.8, "S": 3.5, "O": 15.0}}, "structure": {"cell": {"a": 4.978, "b": 8.581, "c": 8.29, "beta": 122.02}, "sites": [["Ag", "2a", 0, 0, 0], ["Mg", "2d", 0.5, 0, 0.5], ["S", "4e", 0.1989, 0.1798, 0.7288], ["O", "4e", 0.1193, 0.6387, 0.927], ["O", "4e", 0.2154, 0.1447, 0.2542], ["O", "4e", 0.2778, 0.1168, 0.9145], ["O", "4e", 0.4399, 0.1298, 0.6895]], "relaxed_in": "r²SCAN", "starting_structure": "a guess, made by putting other elements into another crystal's structure, and relaxing or resizing it with learned potentials"}, "ground_state": {"method": "r²SCAN", "program": "our DFT code", "energy_above_hull_meV_per_atom": 0, "magnetic_order": "antiferromagnetic"}, "notes_on_the_results": {"notes": ["The remaining notes are on the crystal's structure and ground state.", "Without a U, the gap in r²SCAN of a compound with moments on an open d shell can be several times too narrow."]}, "run_times": {"this_property": ["Our DFT code, r²SCAN single point with Bader charges (24 atoms, 144 k-points, spin-polarised): 51 s on 16 vCPUs (AMD EPYC)."]}}